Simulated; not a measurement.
{"title": "Al (adatom) + Ga (top layer) → Al (top layer) + Ga (adatom), on GaN(10-10)", "sort": "incorporation of an adatom", "process": "epitaxy on GaN from the vapour, or its doping, pretreatment or contamination", "equation": "Al (adatom) + Ga (top layer) → Al (top layer) + Ga (adatom)", "surface": "GaN(10-10): the unreconstructed m-plane. It is clean.", "series": [{"series": "incorporation of an adatom, as the dopant changes (its sublattice: cation sites; crystal: GaN; face: (10-10); cover: none)", "what_changes": "the dopant", "here": "Al"}, {"series": "incorporation of an adatom, as the crystal changes (dopant: Al; its sublattice: cation sites; face: (10-10); cover: none)", "what_changes": "the crystal", "here": "GaN"}, {"series": "incorporation of an adatom, as the face changes (dopant: Al; its sublattice: cation sites; crystal: GaN; cover: none)", "what_changes": "the face", "here": "(10-10)"}], "method": {"slab": "The slab has 6 atomic layers, and was built at the bulk's r²SCAN+rVV10 lattice constants. Its lowest two layers are held, as is the underside's ending of H. The top's reconstruction and cover were chosen, and weren't tested against others. For this record DFT relaxed all but the 48 held atoms of the slab's 113 (AlGa₄₈N₄₈H₁₆), in a periodic cell of 12.71 by 10.35 Å at 90° (1.32 nm²) that is 22.5 Å high.", "dft": "Plane-wave PAW DFT in our DFT code, with a cutoff of 510 eV (around which the plane waves fade out), a 2×2 mesh of k-points shifted from Γ by 0.5 and 0.5 of a step, Gaussian smearing of 0.02 eV and a dipole correction. Structures were converged on r²SCAN+rVV10's own forces, to 0.03 eV/Å unless a doubt says otherwise, by our optimiser, in which a learned potential only chooses the next point. Each energy is then a single point with a search for lower electronic states, magnetic ones included. The values in HSE06-D3(BJ), rev-vdW-DF2, RPBE and ωB97M-V are such single points on r²SCAN+rVV10's structures, and not those methods' own minima or saddles. RPBE has no dispersion term, so can put a state that dispersion binds, as it does a large adsorbed molecule, far too high.", "search": "Where a state's sites or forms were searched, that was done with the potential PET-MAD (PET-MAD-S 1.6, learned from r²SCAN without spin), with D3(BJ) added. DFT relaxed the lowest few, and its lowest is given, passing over any that were seen to have split or swapped atoms. A lower form may exist.", "warnings": "The optimiser's points go through the program's interface for dynamics, which can warn of a trajectory's energy whenever the search jumps to an unrelated structure. A real change of electronic state at a given structure shows against its single point, and is then listed as a doubt."}, "known_errors": ["This sort of energy hasn't been checked against measurements.", "On our structures, mostly of non-metals, VASP's single points repeated 133 of r²SCAN+rVV10's barriers to 0.008 eV on average (1% of their mean size), and 159 reaction energies to 0.012 eV (1%). A finer k-mesh moved such values by under 0.01 eV on average (under 1%), and by 0.17 eV at most.", "Energies are electronic ones, extrapolated to no smearing, with no zero-point, thermal or entropy terms and no spin–orbit coupling. They hold for this slab and coverage, and the slab's size wasn't varied for this case."], "values": [{"quantity": "incorporation energy", "definition": "The change in energy as an adatom of Al and one Ga atom of the top layer swap roles, which is negative where that is favoured. Each adatom is in the lowest place that was found near the site. No path between the two was calculated.", "eV": {"r²SCAN+rVV10": -1.68, "HSE06-D3(BJ)": -1.67, "rev-vdW-DF2": -1.73, "RPBE": -1.74}, "agreement": "The slab's 3 methods with dispersion agree on the sign, and span 0.06 eV, or 4% of r²SCAN+rVV10's value. RPBE, without dispersion, has the same sign as r²SCAN+rVV10."}], "notes": ["HSE06-D3(BJ)'s values are less sure, since the program warned of the state “Al in the top layer, and the Ga atom that it displaced as an adatom nearby” (dispersion reference change)."], "states": {"about": "All of these are r²SCAN+rVV10's, unless a key names another method. An atom's number is its place in the cell, and a bonded neighbour is any atom within about 1.3 times the sum of the covalent radii, which at a saddle can be a mere contact. Atoms' moments are Hirshfeld's. A slab's gap and edges are those of the whole thin slab at its k-points, surface states and underside included, so they aren't the material's own. Those points omit Γ, so they can overstate even the slab's gap, and serve only to compare states. The dipole is the whole cell's, and is positive where its positive end is on top.", "each": [{"state": "Al as an adatom", "formula": "AlGa₄₈N₄₈H₁₆", "forms_relaxed_by_dft": 2, "bonded_neighbours_Å": {"Al113": "N6 1.90, Ga10 2.66, Ga27 3.05, Ga26 3.05", "Ga2": "N6 1.87, N23 1.88, N22 1.88"}, "bader_charges_e": {"Al113": 0.94, "Ga2": 1.59}, "moments_muB": {"cell": 1.0, "Al113": 0.56, "Ga10": 0.2}, "gap_eV": {"r²SCAN+rVV10": 1.21, "HSE06-D3(BJ)": 1.68}, "band_edges_from_the_vacuum_eV": {"r²SCAN+rVV10": {"highest_filled": -4.52, "lowest_empty": -3.31}, "HSE06-D3(BJ)": {"highest_filled": -4.66, "lowest_empty": -2.98}}, "dipole_e_Å": 0.12, "positions_Å": "Ga2 4.77 2.69 13.64; N6 4.77 4.53 13.95; Ga10 4.77 7.77 14.07; N22 3.18 1.90 13.00; N23 6.35 1.90 13.00; Ga26 3.13 5.17 13.00; Ga27 6.40 5.17 13.00; Al113 4.77 5.56 15.54"}, {"state": "Al in the top layer, and the Ga atom that it displaced as an adatom nearby", "formula": "AlGa₄₈N₄₈H₁₆", "forms_relaxed_by_dft": 4, "bonded_neighbours_Å": {"Ga113": "N6 2.04, Ga10 2.75, Ga27 3.10, Ga26 3.10", "Al2": "N6 1.81, N23 1.83, N22 1.83"}, "bader_charges_e": {"Ga113": 0.44, "Al2": 2.44}, "moments_muB": {"cell": 1.0, "Ga113": 0.43, "Ga10": 0.27}, "gap_eV": {"r²SCAN+rVV10": 1.17, "HSE06-D3(BJ)": 1.58}, "band_edges_from_the_vacuum_eV": {"r²SCAN+rVV10": {"highest_filled": -4.54, "lowest_empty": -3.37}, "HSE06-D3(BJ)": {"highest_filled": -4.65, "lowest_empty": -3.06}}, "dipole_e_Å": 0.14, "positions_Å": "Al2 4.77 2.68 13.61; N6 4.77 4.47 13.91; Ga10 4.77 7.79 14.01; N22 3.21 1.92 13.01; N23 6.32 1.92 13.01; Ga26 3.15 5.15 13.01; Ga27 6.39 5.15 13.01; Ga113 4.77 5.57 15.63"}]}, "run_times": ["relaxations with the learned potential PET-MAD and D3(BJ), 2 runs (113 atoms): 84 to 114 s each on 8 vCPUs (Intel Xeon).", "r²SCAN+rVV10 relaxation in our DFT code, with the learned potential PET-MAD choosing the steps, 6 runs (113 atoms): 204 to 932 s each on 16 vCPUs (AMD EPYC, Intel Xeon).", "r²SCAN+rVV10 single point in our DFT code, with a search for lower electronic states, 6 runs (113 atoms): 144 to 298 s each on 16 vCPUs (AMD EPYC, Intel Xeon).", "rev-vdW-DF2 single point in our DFT code, with a search for lower electronic states, 2 runs (113 atoms): 120 to 131 s each on 16 vCPUs (AMD EPYC).", "RPBE single point in our DFT code, with a search for lower electronic states, 2 runs (113 atoms): 96 to 107 s each on 16 vCPUs (AMD EPYC).", "HSE06-D3(BJ) single point in our DFT code, with a search for lower electronic states, 2 runs (113 atoms): 21 s each on one H200.", "ωB97M-V single point in our DFT code, with a search for lower electronic states (113 atoms): 55 s on one H200."]}